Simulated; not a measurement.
{"formula": "Mo4CrSi3", "space_group": "I4/mcm", "property": "magnetic ground state among collinear orders", "method": {"name": "r²SCAN", "program": "dft", "known_error": "On metals of V to Ni other than oxides and halides in our tests, it told rightly whether a magnet has a net moment or is an antiferromagnet in 82 of 96, made strong magnets' net moments 14% too large on average, and gave moments to 13 of 22 that have no magnetic order. Its competing phases and elements may have used any of our builds. Put on one zero, their energies agreed within 0.13 meV per atom in nine of ten, but about one magnetic run in fifty ended in another state."}, "notes": ["The moments are spins alone, and a site's is that within a sphere whose radius is about 0.4 of its atom's shortest bond.", "Plain r²SCAN's moments in the antiferromagnetic metals that we tested were about right where the measured ones are large, but 1 to 2 μB too high where those are about 2 μB or less. Plain r²SCAN also gives moments, small or large, to many metals that have no magnetic order."], "caution": "Some of these results are doubtful; see the notes after them.", "structure": {"cell": {"a": 9.6, "c": 4.805}, "sites": [["Mo", "16k", 0.0792, 0.2259, 0], ["Cr", "4b", 0, 0.5, 0.25], ["Si", "4a", 0, 0, 0.25], ["Si", "8h", 0.1617, 0.6617, 0]], "relaxed_in": "r²SCAN", "starting_structure": "a guess, made by putting other elements into another crystal's structure, and relaxing or resizing it with learned potentials"}, "values": {"magnetic_order": "antiferromagnetic", "kind_of_order_is_decided_in_this_method": true, "net_moment_μB_per_formula_unit": 0.0, "site_moments_μB": {"Cr": [2.17, -2.17]}, "list_of_orders": [{"order": "the ground state's order (spins opposed in all of the Cr–Cr pairs at 2.39 Å and half at 6.77 Å)", "energy_meV_per_magnetic_atom": -182}, {"order": "spins opposed in all of the Cr–Cr pairs at 2.39 Å and none at 6.77 Å", "energy_meV_per_magnetic_atom": -160}, {"order": "spins opposed in all of the Cr–Cr pairs at 2.39 Å and all at 6.77 Å", "energy_meV_per_magnetic_atom": -159}, {"order": "spins opposed in half of the Cr–Cr pairs at 2.39 Å and half at 6.77 Å (1.1 μB on Cr)", "energy_meV_per_magnetic_atom": -13.3}, {"order": "no moments", "energy_meV_per_magnetic_atom": 0}]}, "ground_state": {"method": "r²SCAN", "program": "dft", "energy_above_hull_meV_per_atom": 0}, "notes_on_the_results": {"notes": ["By their coarse meshes of k-points, the list's energies can be several meV off.", "Spins are opposed in all of the Cr–Cr pairs at 2.40 Å.", "This is the lowest state found from 14 collinear starts. The list's distances and energies, per Cr, are from rougher runs with fewer k-points, on the structure relaxed from parallel spins. With the two compared states relaxed and with the full k-points, this state lies 207 meV per Cr below the state without moments."]}}